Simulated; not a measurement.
{"formula": "La2Mo3O12", "space_group": "P-42_1m", "property": "surface energy and band edges", "of": {"face": "(1 0 0)", "termination": "O, with Mo at 0.12 Å beneath it as cut"}, "method": {"name": "r²SCAN on a slab", "program": "dft"}, "notes": ["The cut breaks 4.8 La–O (2.38 to 2.46 Å) and 4.8 Mo–O (1.75 to 1.80 Å) bonds per nm², for the two new faces together.", "The slab is bare and stoichiometric. A learned potential (PET-OMat) chose its cut and starting positions, from which r²SCAN relaxed it, with its middle held.", "The remaining notes are on the crystal's structure and ground state.", "In a wide-gap oxide of Ti, V, Nb, Ta, Mo or W, the gap in r²SCAN is typically 0 to 15% below the measured edge of absorption, by our tests."], "caution": "Some of these results are doubtful; see the notes after them.", "values": {"surface_energy_J_per_m2": null, "ionisation_energy_eV": null, "electron_affinity_eV": null}, "structure": {"cell": {"a": 7.67, "c": 10.978}, "sites": [["La", "4e", 0.1911, 0.6911, 0.262], ["Mo", "2a", 0, 0, 0], ["Mo", "4e", 0.2101, 0.7101, 0.6447], ["O", "4e", 0.1984, 0.6984, 0.4854], ["O", "4e", 0.3701, 0.8701, 0.6887], ["O", "8f", 0.0065, 0.7739, 0.7025], ["O", "8f", 0.0419, 0.8174, 0.0931]], "relaxed_in": "r²SCAN", "starting_structure": "a guess, made by putting other elements into another crystal's structure, and relaxing or resizing it with learned potentials", "slab": {"atoms": 102, "thickness_A": 23.0, "surface_cell": {"a": 7.67, "b": 10.98, "gamma": 90.0}}}, "ground_state": {"method": "r²SCAN", "program": "dft", "energy_above_hull_meV_per_atom": 16, "magnetic_order": "none"}, "notes_on_the_results": {"notes": ["More than 3.5 Å below the face, neighbouring atoms move 0.5 Å against each other as the slab relaxes, so it may no longer be a piece of this crystal. So its figures are unreliable, and none is given as a value.", "The remaining notes are on the crystal's structure and ground state.", "The crystal lies 16 meV per atom above another structure of this formula, in space group C2/c."], "on_the_method": {"known_error": "None applies, since it gives no value."}}, "run_times": {"this_property": ["The learned potential PET-OMat, first guess at the structure, which DFT may not use (34 atoms): 14 s on 4 vCPUs (AMD EPYC).", "The learned potential PET-OMat, screening and relaxations of candidate slabs, 5 runs: from 2.0 min (at most 128 atoms, 1 face) to 8.9 min (at most 200 atoms, 3 faces) on 16 vCPUs (AMD EPYC), summing to 27 min.", "r²SCAN relaxation in a fixed cell, 5 runs (cell with vacuum): from 15 s (34 atoms, 9 k-points, 5 steps) to 2.1 min (102 atoms, 6 k-points, 11 steps) on 16 vCPUs (AMD EPYC), summing to 5.0 min.", "r²SCAN single point, 7 runs: from 18 s (68 atoms, 9 k-points, cell with vacuum) to 9.9 min (102 atoms, 40 k-points, cell with vacuum) on 16 vCPUs, summing to 16 min.", "r²SCAN single point, 5 runs (34 atoms): from 18 s (4 k-points, cell with vacuum) to 28 s (24 k-points) on 4 vCPUs (AMD EPYC), summing to 2.0 min.", "r²SCAN single point with band energies, 2 runs (cell with vacuum): 34 s (68 atoms, 9 k-points, bands at 10 k-points) and 2.2 min (102 atoms, 6 k-points, bands at 14 k-points) on 16 vCPUs (AMD EPYC).", "r²SCAN single point with band energies, 2 runs (34 atoms, bands at 1 k-point): 13 s (8 k-points) and 18 s (18 k-points) on 4 vCPUs (AMD EPYC).", "HSE06 single point with band energies (34 atoms, 8 k-points, bands at 2 k-points): 54 s on 16 vCPUs (AMD EPYC).", "HSE06 single point (34 atoms, 4 k-points, cell with vacuum): 27 s on 16 vCPUs (AMD EPYC).", "Together these used 14 vCPU-hours.", "These runs were for 4 cuts of its faces together."]}}